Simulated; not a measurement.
{"material": "perovskite BaTiO₃ with 4 La for Ba and 4 Al for Ti in 8 formula units, with its cations in a quasi-random order, stress-free", "wanted": "its energy against competing phases", "series": ["perovskite ATiO₃ with 4 La for A and 4 Al for Ti in 8 formula units, with its cations in a quasi-random order, stress-free: A changes", "perovskite BaTiO₃ with n times 1 La for Ba and 1 Al for Ti, with its cations in a quasi-random order, stress-free: the share changes", "perovskite BaTiO₃ with 4 M for Ba and 4 Al for Ti in 8 formula units, with its cations in a quasi-random order, stress-free: M changes", "perovskite BaTiO₃ with 4 La for Ba and 4 M for Ti in 8 formula units, with its cations in a quasi-random order, stress-free: M changes", "perovskite BaTiO₃ with 4 La for Ba in 8 formula units, made neutral, with its cations in a quasi-random order, stress-free: what makes it neutral changes"], "method": "Plane-wave PAW DFT in VASP 6.6.1 (a patched build, r10), at 0 K and without spin, in a neutral periodic cell, Ba₄La₄Ti₄Al₄O₂₄. It has a cutoff of 600 eV, mostly the GW potentials, a correction for Pulay stress, and 8 k-points, moved a quarter of a step off Γ. Its cations' order is the one in that cell whose pair correlations are nearest to a random alloy's. The learned potential PET-MAD searched for distortions from 34 shaken starts, and PBEsol relaxed its lowest minimum. As the cell repeats, its added La and Al atoms form an endless network of sites under 4 Å apart. Each functional relaxed the atoms and the lattice itself, and went on downhill wherever a vibration at Γ was unstable, alone or with a strain, whose stiffness was taken from the learned potential. So only distortions with this cell's period were tried. Each other phase has its own search and relaxations, in a cell and on a k-mesh of its own. HSE06's energies are for the r²SCAN+rVV10 structures, as PBEsol's on a fine k-mesh plus the hybrid's change from it on a coarse one.", "definitions": "A formula unit is that of the undoped host, BaTiO₃, with its share of any added or missing atoms. Energies have no zero-point or thermal part, and no surfaces. A cell's framework is the bonds of the cations on Ti's sites, up to 1.3 times each one's mean length. The cell counts as its phase while it keeps most of the ideal framework's bonds, gains few others, and keeps roughly its shape, so it may be tilted, distorted, or rebuilt around a dopant. Coordinations are Hoppe's effective ones. Other compounds of these elements, which weren't tried, may lie lower.", "known_errors": ["These energies have no check against measurements for such oxides.", "In four cases, finer k-meshes moved these energies by up to 1.5 meV per formula unit (6% of that difference), and HSE06's by up to 4 meV (1% of that one).", "A doped cell is one arrangement, and not an average over them. So the arrangement, and the cell's shape, can decide the sign of a change, and of a trend with the share.", "The learned potential slightly favours polar forms. Of the first 135 cells that were searched again from another seed, two ended lower, by 1 and 4 meV per formula unit. "], "a_formula_unit_could_split_into": {"perovskite BaTiO₃": 0.5, "perovskite LaAlO₃": 0.5}, "its energy over the compounds into which it could split, in meV per formula unit": {"r²SCAN+rVV10": 175.2, "PBEsol": 155.1, "LDA": 148.3, "HSE06": 172.6, "methods_agree_on_the_sign": "yes"}, "each_phase_in_r²SCAN+rVV10": {"perovskite": {"space_group": "Cc", "a_b_c_A": [3.886, 3.886, 3.894], "volume_per_formula_unit_A3": 58.81, "mean_bond_A_and_coordination": {"Ba": [2.795, 11.9], "La": [2.692, 11.7], "Ti": [1.952, 6.0], "Al": [1.94, 6.0]}, "framework's_bonds": {"ideal": 48, "lost": 0, "new": 0}, "largest_shift_from_an_ideal_site_A": 0.12, "HSE06_gap_eV": 3.72}, "perovskite BaTiO₃": {"space_group": "R3m", "a_b_c_A": [4.005, 4.005, 4.007], "volume_per_formula_unit_A3": 64.27, "mean_bond_A_and_coordination": {"Ba": [2.829, 11.9], "Ti": [1.952, 5.1]}, "framework's_bonds": {"ideal": 24, "lost": 0, "new": 0}, "largest_shift_from_an_ideal_site_A": 0.19, "HSE06_gap_eV": 3.87}, "perovskite LaAlO₃": {"space_group": "Imma", "a_b_c_A": [3.784, 3.775, 3.784], "volume_per_formula_unit_A3": 54.04, "mean_bond_A_and_coordination": {"La": [2.65, 11.4], "Al": [1.896, 6.0]}, "framework's_bonds": {"ideal": 24, "lost": 0, "new": 0}, "largest_shift_from_an_ideal_site_A": 0.18, "HSE06_gap_eV": 5.15}}, "run_times": ["a search with the learned potential PET-MAD, 3 runs (20 to 40 atoms): 81 to 239 s each on 16 vCPUs (AMD EPYC, Intel Xeon).", "PBEsol relaxation in VASP, 2 runs (40 atoms): 363 to 569 s each on 32 vCPUs (AMD EPYC).", "PBEsol forces on displaced atoms in VASP, 7 runs (40 atoms): 1,380 to 2,228 s each on 32 vCPUs (AMD EPYC, Intel Xeon).", "r²SCAN+rVV10 relaxation in VASP, 2 runs (40 atoms): 1,586 to 1,962 s each on 32 vCPUs (AMD EPYC).", "PBEsol permittivity and Born charges by perturbation theory in VASP, 2 runs (40 atoms): 1,820 to 2,417 s each on 32 vCPUs (AMD EPYC, Intel Xeon).", "r²SCAN+rVV10 forces on displaced atoms in VASP, 8 runs (40 atoms): 883 to 1,663 s each on 32 vCPUs (AMD EPYC, Intel Xeon).", "r²SCAN+rVV10 relaxation under constant forces in VASP, 2 runs (40 atoms): 1,301 to 1,473 s each on 32 vCPUs (AMD EPYC).", "r²SCAN+rVV10 levels on a fine mesh in VASP (40 atoms): 759 s on 32 vCPUs (AMD EPYC).", "PBEsol relaxation under constant forces in VASP, 2 runs (40 atoms): 597 to 653 s each on 32 vCPUs (AMD EPYC, Intel Xeon).", "PBEsol levels on a fine mesh in VASP, 2 runs (40 atoms): 764 to 899 s each on 32 vCPUs (AMD EPYC).", "LDA relaxation in VASP (40 atoms): 544 s on 32 vCPUs (AMD EPYC).", "LDA forces on displaced atoms in VASP, 2 runs (40 atoms): 189 to 1,451 s each on 32 vCPUs (AMD EPYC, Intel Xeon).", "LDA permittivity and Born charges by perturbation theory in VASP (40 atoms): 2,313 s on 32 vCPUs (AMD EPYC).", "LDA relaxation under constant forces in VASP, 2 runs (40 atoms): 573 to 720 s each on 32 vCPUs (AMD EPYC).", "LDA levels on a fine mesh in VASP (40 atoms): 1,262 s on 32 vCPUs (AMD EPYC).", "HSE06 single point in VASP, 3 runs (20 to 40 atoms): 255 to 960 s each on 32 vCPUs (AMD EPYC).", "dielectric-dependent hybrid single point in VASP (40 atoms): 586 s on 32 vCPUs (AMD EPYC).", "PBEsol relaxation in VASP, 8 runs (20 atoms): 97 to 380 s each on 16 vCPUs (AMD EPYC, Intel Xeon).", "PBEsol forces on displaced atoms in VASP, 4 runs (20 atoms): 767 to 889 s each on 16 vCPUs (AMD EPYC, Intel Xeon).", "r²SCAN+rVV10 relaxation in VASP, 2 runs (20 atoms): 628 to 671 s each on 16 vCPUs (AMD EPYC).", "PBEsol permittivity and Born charges by perturbation theory in VASP, 2 runs (20 atoms): 805 to 1,120 s each on 16 vCPUs (AMD EPYC, Intel Xeon).", "r²SCAN+rVV10 forces on displaced atoms in VASP, 4 runs (20 atoms): 537 to 859 s each on 16 vCPUs (AMD EPYC).", "LDA relaxation in VASP, 2 runs (20 atoms): 174 to 229 s each on 16 vCPUs (AMD EPYC, Intel Xeon).", "LDA forces on displaced atoms in VASP, 2 runs (20 atoms): 360 to 547 s each on 16 vCPUs (AMD EPYC).", "PBEsol levels on a fine mesh in VASP, 2 runs (20 atoms): 130 to 291 s each on 16 vCPUs (AMD EPYC)."]}